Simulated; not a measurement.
{"property": "segregation of a dopant, solute or vacancy to a planar fault", "host": "RuAl", "host_structure": "B2", "fault": "top of the slip by [0 0 1] on (1 1 0)", "guest": "Ru on a site of Al", "series": ["Guests on sites of Al at the top of the slip by [0 0 1] on (1 1 0) in B2 RuAl"], "definition": "A segregation energy is that of the cell with the guest at a site, less that with it at the reference, 9.5 Å from the fault's middle. A negative one means that the fault binds the guest. The crystal has slipped by 0.50 of the vector, where its energy is highest, so a negative one lowers the barrier to slip.", "method": "r²SCAN, with plane waves and PAW, in a fixed periodic cell of 120 sites, in which the faults lie 21 Å apart and the guest 8.4 Å from its images. The learned potential PET-MAD, which knows no charge, relaxed 15 starts, with the guest or its neighbours pushed off each site. r²SCAN relaxed every atom, from each ideal site, keeping each start's symmetry, with each atomic plane's centre held sideways. The plane waves faded out smoothly about a cutoff of 450 eV, with Gaussian smearing of 0.2 eV, and energies are taken to zero width. It was relaxed on 3×3×1 k-points, and its energy is on 9×8×3. The DFT code's search for lower electronic states ran on each final structure, on the coarser mesh, and included magnetic ones. PBEsol and RPBE repeated the main sites as single points on r²SCAN's structures, at 360 and 360 eV. The structures were scaled by 0.998 for PBEsol and 1.013 for RPBE, which brings the pure host to that functional's own volume. There is no spin–orbit coupling, and no vibration or temperature. Neighbours are listed out to 3.15 Å, or to 1.22 times the nearest one's distance if that is more.", "known_errors": "These segregation energies haven't been checked against measurements. Wider or longer cells, or denser k-meshes, moved the energies of ten substitutional solutes in nonmagnetic elemental metals by 0.005 eV (5%) on average, and at most by 0.02. Larger cells weren't tried in compounds. A search with three times the starts and no symmetry changed one of 13 cases drawn at random, none of them an interstitial, by over 0.01 eV. That was Ni in TiN, by 0.06, which can leave its site in several directions. A metal's expansion is an estimate, corrected by the finer mesh's stress and a guessed stiffness, and can differ by 0.05 Å from its relaxed structure's.", "doubts": ["Some of these results are doubtful; see the notes after them."], "segregation_energy_on_the_site_nearest_the_fault's_middle_eV": {"r2SCAN": 0.943, "PBEsol": 0.745, "RPBE": 0.73}, "agreement": "The methods agree on the sign. They span 0.213, or 26% of their mean size.", "lowest_site_near_the_fault": {"height_ang": -5.3, "segregation_energy_eV": {"r2SCAN": 0.015, "PBEsol": 0.013, "RPBE": 0.015}}, "sites": [{"height_ang": -1.22, "segregation_energy_eV": {"r2SCAN": 0.943, "PBEsol": 0.745, "RPBE": 0.73}, "r2SCAN": {"without_the_guest": {"neighbours_ang": "1 Ru at 2.441, 2 Ru at 2.470, 4 Ru at 2.602, 2 Al at 2.848, 2 Al at 2.983", "bader_charge_e": 1.98, "moment_muB": -0.01}, "neighbours_ang": "1 Ru at 2.460, 2 Ru at 2.502, 4 Ru at 2.616, 2 Al at 2.919, 1 Al at 2.986, 1 Al at 3.002", "move_off_the_site_ang": 0.07, "bader_charge_e": -0.03, "moment_muB": 1.27, "segregation_on_the_coarser_mesh_eV": 0.939}}, {"height_ang": -3.13, "segregation_energy_eV": {"r2SCAN": 0.123, "PBEsol": 0.047, "RPBE": 0.042}, "r2SCAN": {"without_the_guest": {"neighbours_ang": "4 Ru at 2.584, 2 Ru at 2.595, 2 Ru at 2.675, 2 Al at 2.848, 2 Al at 2.983, 2 Al at 3.021", "bader_charge_e": 2.11, "moment_muB": -0.0}, "neighbours_ang": "4 Ru at 2.590, 2 Ru at 2.601, 2 Ru at 2.698, 2 Al at 2.836, 1 Al at 2.989, 1 Al at 2.999, 2 Al at 3.042", "move_off_the_site_ang": 0.01, "bader_charge_e": 0.03, "moment_muB": 1.42, "segregation_on_the_coarser_mesh_eV": 0.098}}, {"height_ang": -5.3, "segregation_energy_eV": {"r2SCAN": 0.015, "PBEsol": 0.013, "RPBE": 0.015}, "r2SCAN": {"without_the_guest": {"neighbours_ang": "4 Ru at 2.580, 4 Ru at 2.584, 2 Al at 2.957, 2 Al at 2.983, 2 Al at 3.021", "bader_charge_e": 2.12, "moment_muB": 0.0}, "neighbours_ang": "2 Ru at 2.576, 4 Ru at 2.590, 2 Ru at 2.620, 2 Al at 2.951, 1 Al at 2.979, 1 Al at 2.985, 2 Al at 3.044", "move_off_the_site_ang": 0.03, "bader_charge_e": 0.07, "moment_muB": 1.43, "segregation_on_the_coarser_mesh_eV": -0.022}}, {"height_ang": -7.37, "segregation_energy_eV": {"r2SCAN": -0.057}, "r2SCAN": {"without_the_guest": {"neighbours_ang": "6 Ru at 2.585, 2 Ru at 2.592, 2 Al at 2.957, 2 Al at 2.983, 2 Al at 3.002", "bader_charge_e": 2.11, "moment_muB": 0.0}, "neighbours_ang": "6 Ru at 2.594, 2 Ru at 2.607, 2 Al at 2.970, 2 Al at 2.982, 2 Al at 3.006", "move_off_the_site_ang": 0.0, "bader_charge_e": 0.07, "moment_muB": 1.42, "segregation_on_the_coarser_mesh_eV": -0.096}}, {"height_ang": -9.51, "role": "the reference", "stands_at_eV": 0.0, "r2SCAN": {"without_the_guest": {"neighbours_ang": "8 Ru at 2.582, 2 Al at 2.969, 2 Al at 2.983, 2 Al at 3.002", "bader_charge_e": 2.12, "moment_muB": -0.0}, "neighbours_ang": "6 Ru at 2.593, 2 Ru at 2.599, 3 Al at 2.978, 1 Al at 2.983, 2 Al at 3.006", "move_off_the_site_ang": 0.0, "bader_charge_e": 0.07, "moment_muB": 1.42}}], "clean_fault_r2SCAN": {"energy_mJ_per_m2": 1130, "expansion_along_the_normal_ang": 0.31, "volume_for_each_site_ang3": 13.47}, "perfect_crystal_r2SCAN": {"space_group": "Pm-3m (221)", "unstrained_cell_to_which_the_indices_refer": {"a_ang": 2.983, "b_ang": 2.983, "c_ang": 2.983, "alpha": 90.0, "beta": 90.0, "gamma": 90.0}, "bulk_modulus_at_fixed_shape_and_sites_GPa": 220}, "structures_r2SCAN": {"about": "The atoms are those nearest the guest, in Å from it, with z along the fault's normal.", "cell_ang": [[0.0, 8.438, 0.0], [-8.95, 0.0, 0.0], [-1.492, 0.0, 21.407]], "at_a_height_of_-1.22_ang": ["Ru 0.000 0.000 0.000", "Ru 0.015 0.000 2.460", "Ru 1.481 0.000 -2.017", "Ru -1.471 0.000 -2.025", "Ru -1.511 2.122 0.215", "Ru -1.511 -2.122 0.215", "Ru 1.522 2.118 0.221", "Ru 1.522 -2.118 0.221", "Al 0.008 2.137 -1.989", "Al 0.008 -2.137 -1.989", "Al -2.986 0.000 -0.059", "Al 3.001 0.000 -0.058", "Al -1.504 2.123 2.678", "Al -1.504 -2.123 2.678", "Al 1.517 2.129 2.682", "Al 1.517 -2.129 2.682", "Ru -2.970 0.000 2.376", "Ru 2.978 0.000 2.377", "Al 0.008 0.000 -4.168", "Al -2.993 2.113 -2.005", "Al -2.993 -2.113 -2.005", "Al 3.006 2.113 -2.002", "Al 3.006 -2.113 -2.002", "Al 0.007 4.219 -0.055"], "at_the_reference": ["Ru 0.000 0.000 0.000", "Ru 1.499 2.115 0.014", "Ru 1.503 0.000 2.113", "Ru 1.499 -2.115 0.014", "Ru -1.501 2.115 0.016", "Ru -1.506 0.000 2.112", "Ru -1.501 -2.115 0.016", "Ru -1.499 0.000 -2.122", "Ru 1.499 0.000 -2.125", "Al 0.000 2.118 -2.092", "Al 0.000 -2.118 -2.092", "Al 2.980 0.000 -0.007", "Al -2.983 0.000 -0.009", "Al -0.001 2.114 2.137", "Al -0.001 -2.114 2.137", "Al -0.001 0.000 4.213", "Al -2.991 2.111 -2.095", "Al -2.991 -2.111 -2.095", "Al -0.001 4.219 -0.009", "Al 2.990 2.113 -2.095", "Al 2.990 -2.113 -2.095", "Al 2.989 2.113 2.139", "Al 2.989 -2.113 2.139", "Al -0.002 0.000 -4.242", "Al -2.992 2.114 2.139", "Al -2.992 -2.114 2.139"]}, "notes_on_the_results": {"doubts": ["The two farthest sites differ by 0.057 eV, or 6% of the largest energy near the fault, so the reference is that uncertain.", "r²SCAN gave the host's atoms moments of up to 0.52 μB, though it isn't a magnet, and magnetised the fault even without a guest. It tends to overstate metals' magnetism.", "This is the straight path's top. Without a guest, a path that relaxes sideways is 9% lower in r²SCAN."]}, "run_times": ["r²SCAN relaxation of the perfect crystal, in the DFT code (2 atoms): 15 s on 8 vCPUs (AMD EPYC).", "r²SCAN single points of the perfect crystal, in the DFT code (20 atoms): 61 s on 8 vCPUs (AMD EPYC).", "r²SCAN relaxations and single points along a slip, in the DFT code (20 atoms): 681 s on 16 vCPUs (AMD EPYC).", "a search of a guest's sites and forms on the learned potential PET-MAD (120 atoms): 43 s on 16 vCPUs (AMD EPYC).", "r²SCAN runs of the wide cell without a guest, in the DFT code, 2 runs (120 atoms): 225 to 501 s each on 16 vCPUs (Intel Xeon, Intel Xeon 6975P-C).", "r²SCAN relaxation and single point of a guest at one site, in the DFT code, 5 runs (120 atoms): 1,301 to 2,693 s each on 32 vCPUs (AMD EPYC, Intel Xeon).", "PBEsol search for the perfect crystal's volume, in the DFT code (2 atoms): 6 s on 8 vCPUs (AMD EPYC).", "PBEsol single points on r²SCAN's structures, in the DFT code, 4 runs (120 atoms): 527 to 650 s each on 32 vCPUs (AMD EPYC 9755).", "RPBE search for the perfect crystal's volume, in the DFT code (2 atoms): 9 s on 8 vCPUs (AMD EPYC).", "RPBE single points on r²SCAN's structures, in the DFT code, 4 runs (120 atoms): 525 to 661 s each on 32 vCPUs (AMD EPYC 9755)."]}